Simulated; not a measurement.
{"formula": "K2ZrH6", "space_group": "Ama2", "property": "effective masses", "method": {"name": "r²SCAN without spin–orbit coupling or phonons, as the bare bands' conductivity masses, averaged over each edge's carriers at 300 K", "program": "The DFT code and BoltzTraP2 26.3.1", "known_error": "In our tests against HSE06 with spin–orbit coupling, r²SCAN's mean masses were 8% off for the electrons of 12 semiconductors and 13% off for the holes of nine, which were mostly too light."}, "notes": ["A carrier's mass is the harmonic mean over directions.", "The distance to the next band is the least at one k-point, among the states within 0.1 eV of the edge.", "Coordinates of k are in the reciprocal axes of the conventional cell.", "The remaining notes are on the crystal's structure and ground state.", "The gap in r²SCAN is typically 20 to 30% too narrow, by our tests."], "caution": "The crystal's structure or ground state is in some doubt; see the notes after the results.", "values": {"electron_mass_mₑ": 1.8, "electron_masses_by_direction_mₑ": {"along a": 1.6, "along b": 1.7, "along c": 2.4}, "electron_density_of_states_mass_mₑ": 4.2, "effective_density_of_conduction_states_at_300_K_per_cm3": 2.1e+20, "conduction_bottom_at": "zone-boundary point k = (0, 0.5, 0.5)", "distance_to_the_next_conduction_band_eV": 0.0, "hole_mass_mₑ": 1.8, "hole_masses_by_direction_mₑ": {"along a": 1.2, "along b": 1.6, "along c": 5.8}, "hole_density_of_states_mass_mₑ": 2.0, "effective_density_of_valence_states_at_300_K_per_cm3": 7.3e+19, "valence_top_at": "zone-boundary point k = (0, 1, 0)", "distance_to_the_next_valence_band_eV": 0.2}, "structure": {"cell": {"a": 6.399, "b": 11.488, "c": 6.448}, "sites": [["K", "8c", 0.0034, 0.163, 0], ["Zr", "4b", 0.25, 0.4611, 0.0308], ["H", "4a", 0, 0, 0.3154], ["H", "4b", 0.25, 0.3155, 0.1827], ["H", "4b", 0.25, 0.3284, 0.8329], ["H", "4b", 0.25, 0.4866, 0.3325], ["H", "8c", 0.0518, 0.0941, 0.5938]], "relaxed_in": "r²SCAN", "starting_structure": "a guess, made by putting other elements into another crystal's structure, and relaxing or resizing it with learned potentials"}, "ground_state": {"method": "r²SCAN", "program": "dft", "energy_above_hull_meV_per_atom": 9, "magnetic_order": "none"}, "notes_on_the_results": {"notes": ["The remaining notes are on the crystal's structure and ground state.", "The crystal's relaxation began in space group Cc with 18 atoms in the primitive cell, and ended within 0.03 Å of the higher symmetry of space group Ama2.", "The crystal lies 9 meV per atom above another structure of this formula, one from our own calculations in space group P-62m."]}, "run_times": {"this_property": ["r²SCAN single point with band energies, 6 runs (18 atoms, 36 k-points): from 9 s (bands at 53 k-points) to 28 s (bands at 320 k-points) on 16 vCPUs (Intel Xeon), summing to 1.8 min.", "r²SCAN single point with band energies (18 atoms, 36 k-points, bands at 1 k-point): 10 s on 4 vCPUs (Intel Xeon).", "BoltzTraP2, band interpolation and Boltzmann transport (18 atoms, 5 bands, 588 irreducible k-points): 21 s on 4 vCPUs (AMD EPYC).", "Together these used 31 vCPU-minutes."]}}